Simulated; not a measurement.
{"formula": "GeP", "space_group": "Cmc2_1", "property": "Bader charges", "method": {"name": "r²SCAN+rVV10, with Bader's analysis of the density", "program": "our DFT code", "known_error": "In our tests on over 100 crystals, our DFT code's and VASP's mean charges of an element differed by 0.01 e in the median, and by about 0.3 e at most, in perchlorates, where our DFT code's match a calculation with all the electrons."}, "notes": ["Sites are numbered by element in the order of the structure's list, and are given only where an element's atoms differ by 0.05 e or more.", "A Bader charge is not an oxidation state: in a salt it's usually smaller, and in an alloy it also counts how the atoms share the space.", "Our own script averages the atoms' charges, and gives any maximum of the density on a bond between two like atoms of a non-metal or metalloid to those atoms."], "caution": "The crystal's structure or ground state is in some doubt; see the notes after the results.", "structure": {"cell": {"a": 3.617, "b": 21.302, "c": 13.703}, "sites": [["Ge", "4a", 0, 0.0598, 0], ["Ge", "4a", 0, 0.1712, 0.043], ["Ge", "4a", 0, 0.2016, 0.6181], ["Ge", "4a", 0, 0.2044, 0.4392], ["Ge", "4a", 0, 0.4325, 0.9241], ["Ge", "4a", 0, 0.4353, 0.1033], ["P", "4a", 0, 0.0002, 0.6464], ["P", "4a", 0, 0.1138, 0.3431], ["P", "4a", 0, 0.2311, 0.8967], ["P", "4a", 0, 0.3094, 0.6483], ["P", "4a", 0, 0.3447, 0.1993], ["P", "4a", 0, 0.4597, 0.3945]], "relaxed_in": "r²SCAN+rVV10", "starting_structure": "a guess, made by putting other elements into another crystal's structure, and relaxing or resizing it with learned potentials"}, "values": {"mean_charges_e": {"Ge": 0.51, "P": -0.51}, "charges_of_unlike_sites_e": {"P1": -0.54, "P2": -0.48, "P3": -0.53, "P4": -0.52, "P5": -0.48, "P6": -0.52}, "mean_basin_volumes_Å3": {"Ge": 17.4, "P": 26.6}}, "ground_state": {"method": "r²SCAN+rVV10", "program": "our DFT code", "energy_above_hull_meV_per_atom": 0, "magnetic_order": "none"}, "notes_on_the_results": {"notes": ["The remaining notes are on the crystal's structure and ground state.", "At its size, the gap in r²SCAN+rVV10 is typically 20 to 40% too narrow, by our tests, and can be under half the real one."]}, "run_times": {"this_property": ["Our DFT code, r²SCAN+rVV10 single point with Bader charges (24 atoms, 80 k-points): 32 s on 16 vCPUs (AMD EPYC)."]}}